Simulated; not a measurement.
{"formula": "Y5BiSb4", "space_group": "R-3m", "property": "plasma frequency and Fermi velocity", "method": {"name": "r²SCAN+rVV10", "program": "The DFT code and BoltzTraP2 26.3.1", "known_error": "In our tests on 28 metals, its plasma frequencies missed the measured ones by 13% in the median and were mostly too high, most of all in the magnets Fe and FeSn, at 1.7 and 2.6 times the measured."}, "notes": ["BoltzTraP2 interpolated the bands from 512 irreducible k-points. The sums over the Fermi surface are at 300 K, without spin–orbit coupling. The plasma frequency is Drude's, unscreened. All electrons are taken to have one mean free path λ, which isn't calculated. Correlations that make electrons heavier are left out."], "structure": {"cell": {"a": 4.387, "c": 53.75}, "sites": [["Y", "3a", 0, 0, 0], ["Y", "6c", 0, 0, 0.2011], ["Y", "6c", 0, 0, 0.3994], ["Bi", "3b", 0, 0, 0.5], ["Sb", "6c", 0, 0, 0.0994], ["Sb", "6c", 0, 0, 0.3002]], "relaxed_in": "r²SCAN+rVV10", "starting_structure": "a guess, made by putting other elements into another crystal's structure, and relaxing or resizing it with learned potentials"}, "values": {"plasma_frequency_eV": 2.21, "rms_fermi_velocity_1e5_m_per_s": 6.92, "resistivity_times_mean_free_path_1e-16_ohm_m2": 71.6, "lowest_plasma_frequency_eV": 2.13, "highest_plasma_frequency_eV": 2.25, "resistivity_times_mean_free_path_along_best_axis_1e-16_ohm_m2": 69.4, "resistivity_times_mean_free_path_along_worst_axis_1e-16_ohm_m2": 76.3}, "ground_state": {"method": "r²SCAN+rVV10", "program": "dft", "energy_above_hull_meV_per_atom": 0, "magnetic_order": "none"}, "notes_on_the_results": {"notes": ["The plasma frequency is 2.25 eV in the ab plane and 2.13 along c, with a root mean square of 2.21. On their own k-mesh, these sums have 0.12 states per eV and atom at the Fermi level.", "The resistivity times λ is 69.4 × 10⁻¹⁶ Ω m² in the ab plane and 76.3 along c, with a harmonic mean of 71.6."]}, "run_times": {"this_property": ["r²SCAN+rVV10 single point with band energies, 7 runs (10 atoms, 196 k-points): from 9 s (bands at 72 k-points) to 26 s (bands at 512 k-points) on 16 vCPUs (AMD EPYC), summing to 2.2 min.", "BoltzTraP2, band interpolation and Boltzmann transport, 4 runs (10 atoms): from 5 s (7 bands, 72 irreducible k-points) to 7 s (7 bands, 512 irreducible k-points) on 4 vCPUs (Intel Xeon), summing to 24 s.", "Together these used 37 vCPU-minutes."]}}